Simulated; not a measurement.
{"capacitor": "A film of tetragonal (P4₂/nmc) Hf₀.₅Zr₀.₅O₂ (100), 8 cation planes thick, at the polar bulk's lattice, between Ru(0001) electrodes", "model": "It's a periodic stack at 0 K, which starts as one domain with abrupt, coherent interfaces, though the search may move their outermost anions. One slab of the electrode joins the film's top to the next image's bottom, which shorts the capacitor. The cell's area is 79.2 Å², each plane has 6 of the film's cations, and the electrodes are strained onto it. The alloy is one ordered arrangement, with the same composition in every layer, so its gap can differ from a random alloy's. Below, the bulk is a crystal that is held at the film's lattice in the plane, and relaxed across it. Unless a change is named, the film starts stoichiometric, with each face ending in half of a plane of O, one for each outermost cation. The face's indices are those of the fluorite's cube, and the fourfold axis lies in the plane, along the polar bulk's long axis. Polarisation is counted from the cubic fluorite's, with every O kept between its two planes of cations.", "method": "Plane-wave PAW DFT in VASP 6.6.1 at 520 eV, with 3 irreducible k-points, Gaussian smearing of 0.15 eV and no spin. For each face the learned potential PET-MAD proposed structures, from a basin-hopping search of the registry and the outermost atoms' places, at one orientation of the electrode. Where it found several low ones, they were ranked by three DFT steps each, in a film of 6 cation planes whose middle was held as in the bulk. The whole stack's atoms and its third cell vector were then relaxed in r²SCAN+rVV10, with PET-MAD proposing the steps. Every other method is a single point on that structure. A barrier is the distance from the Fermi level to the film's band edge, extrapolated to its outermost cations along the straight line of the electrostatic potential at its middle's atoms, whose slope is the field. In a polar (001) fluorite that line is fitted with a tail from each face, which falls to 31% a plane, so its field is the one that the middle would have without the faces' distortions. r²SCAN+rVV10's edges are those of a crystal that repeats the film's middle, on a Γ-centred mesh and without spin–orbit coupling. Each other method's edges are those, moved by its difference from r²SCAN+rVV10 in the bulk. r²SCAN+rVV10, PBEsol, LDA and RPBE, whose gaps are too small, are each self-consistent in the whole stack, as is TASK, whose gap is wider. The values with HSE06's edges keep r²SCAN+rVV10's potential and Fermi level in the stack. The polarisation is the Berry phase of the crystal that repeats the middle, and the displacement field adds the electrons' response to the film's field, by PBEsol's optical permittivity. A layer's offset is null where it lacks a fifth or more of the bulk's anions. A contact is a pair within 1.2 times the sum of its covalent radii, and isn't a bond where anions lie between two metals.", "known_errors": "These ideal interfaces miss our marks against measured ones, which are rough, oxidised and full of defects. Our 52 barriers with HSE06's edges are a mean of 0.6 eV (28%) off, counting three that we couldn't calculate as wholly wrong, and their changes between electrodes 0.47 eV (94%), with 71% of signs right. In GaN the Fermi level always came out too near the valence band, by up to 1.2 eV. In our own tests, HSE06 in the whole stack differed from its edges alone by a mean of 0.15 eV, and by up to 0.7 (25%). An electrode twice as thick moved two stacks' barriers by up to 0.07 eV (3%), and Quantum ESPRESSO matched VASP's PBEsol barriers to a mean of 0.01 eV (under 1%). These energies have no measured values to be checked against. Faces of nearly the same energy can have very different barriers, and the search can miss a lower one. Between HfO₂, Hf₀.₅Zr₀.₅O₂ and ZrO₂ on one electrode, beyond the usual shift between those films, 30% of the barriers differed by over 0.25 eV (14% of their mean), and the worst by 2.5 eV, which can reverse the change on switching. So such a difference may come from the face that was found, and not from the film or electrode.", "numerical_checks": "The relaxation took 14 DFT points, and left a largest force of 0.020 eV/Å. A single point with spin ended with no moment over 0.05 µB. A finer k-mesh moves PBEsol's barriers by up to 0.004 eV (0.1% of its gap), and the voltage across the film from -0.064 to -0.068 V (by 7%).", "doubts": ["The electrode is strained by up to 5.9%."], "the_film's_bulk": {"lattice": "held at the film's in the plane", "atoms_in_its_cell": 12, "that_cell's_r²SCAN+rVV10_edges_A": [5.245, 5.035, 5.057], "angles_deg": [90.0, 90.0, 90.0], "gaps_eV": {"r²SCAN+rVV10": 4.86, "PBEsol": 4.27, "LDA": 4.22, "RPBE": 4.38, "TASK": 5.58, "HSE06": 6.0}, "the_polar_phase's_r²SCAN+rVV10_polarisation_across_the_film_uC_per_cm2": 54.7, "its_PBEsol_optical_permittivity": 5.22}, "the_electrodes": {"crystal": "hcp Ru", "face": "Ru(0001)", "r²SCAN+rVV10_bulk_a_b_c_A": [2.699, 2.699, 4.255], "principal_strains_to_fit_the_film_percent": [2.7, -5.9], "atomic_planes": 6, "atoms_in_its_first_plane": {"Ru": 13}}, "against_the_polar_film": {"about": "Both capacitors have the same atoms and the polar bulk's lattice in the plane, and each has its own lowest interfaces.", "this_film": "It stays tetragonal.", "the_polar_film": "It stays polar, with 107% of the bulk's polarisation across its middle.", "energy_over_the_polar_capacitor_meV_per_formula_unit": {"r²SCAN+rVV10": 87.0, "PBEsol": 76.0, "LDA": 73.0, "RPBE": 79.0, "the_methods_agree_in_sign": "yes", "PBEsol_on_a_finer_k-mesh": 76.0}, "the_same_for_the_bulk_crystals_in_that_plane_meV_per_formula_unit": {"r²SCAN+rVV10": 63.0, "PBEsol": 60.0, "LDA": 57.0, "RPBE": 64.0}, "what_the_two_interfaces_and_the_field_add_to_that_difference_J_per_m2": {"r²SCAN+rVV10": 0.23, "PBEsol": 0.16, "LDA": 0.16, "RPBE": 0.15}}, "the_film": {"outcome": "It stays tetragonal.", "between_the_outermost_cation_planes_A": 17.66, "barriers_at_the_bottom_and_top_eV": {"HSE06's edges on r²SCAN+rVV10's line-up": {"for_electrons": [2.36, 2.29], "for_holes": [3.62, 3.69]}, "r²SCAN+rVV10": {"for_electrons": [1.92, 1.85], "for_holes": [2.92, 2.99]}, "PBEsol": {"for_electrons": [1.62, 1.56], "for_holes": [2.62, 2.69]}, "LDA": {"for_electrons": [1.56, 1.5], "for_holes": [2.63, 2.7]}, "RPBE": {"for_electrons": [1.69, 1.63], "for_holes": [2.67, 2.73]}, "TASK": {"for_electrons": [2.25, 2.17], "for_holes": [3.31, 3.38]}, "PBEsol_on_a_finer_k-mesh": {"for_electrons": [1.63, 1.56], "for_holes": [2.62, 2.69]}}, "upward_field_in_the_film_MV_per_cm": {"r²SCAN+rVV10": -0.4, "PBEsol": -0.4, "LDA": -0.4, "RPBE": -0.4, "TASK": -0.4}, "r²SCAN+rVV10_in_the_middle": {"upward_polarisation_of_its_structure_at_no_field_uC_per_cm2": 8.1, "upward_displacement_field_uC_per_cm2": 7.9, "strain_across_the_film_percent": 0.3}, "r²SCAN+rVV10_cation_planes_from_the_bottom": {"height_A": [0.0, 2.5, 5.06, 7.58, 10.14, 12.63, 15.27, 17.66], "cations'_offset_above_their_layer's_anions_A": [null, 0.04, 0.06, 0.04, 0.06, 0.01, 0.1, null], "that_offset_in_the_bulk_A": [0.0, 0.0, 0.0, 0.0, 0.0, 0.0, 0.0, 0.0], "states_at_the_Fermi_level_per_eV_and_cation": [0.11, 0.0055, 0.00047, 3.8e-05, 3.6e-05, 0.00041, 0.0051, 0.11], "nearest_phase_of_each_pair_of_neighbouring_layers": ["tetragonal", "tetragonal", "tetragonal", "tetragonal", "tetragonal", "tetragonal, but distorted", "tetragonal, but distorted"], "cations'_mean_Bader_charge_e": [2.5, 2.68, 2.67, 2.67, 2.67, 2.67, 2.67, 2.46]}, "r²SCAN+rVV10_interfaces": {"bottom": {"outermost_cations_to_the_electrode's_first_plane_A": 2.82, "that_plane's_buckling_A": 0.14, "outermost_non-metals'_heights_beyond_those_cations_A": {"O": [0.69, 0.77, 0.87, 0.91, 0.98, 1.3]}, "contacts_from_the_film_to_the_electrode": [{"pair": "O–Ru", "per_nm2": 11.4, "shortest_and_mean_A": [1.99, 2.12]}, {"pair": "Zr–Ru", "per_nm2": 13.9, "shortest_and_mean_A": [2.79, 3.31]}, {"pair": "Hf–Ru", "per_nm2": 12.6, "shortest_and_mean_A": [3.0, 3.37]}], "the_film_is_reconstructed_here": "Its atoms under the outermost cations lie up to 0.5 Å from the bulk's sites.", "Bader_charge_of_the_electrode's_nearer_half_e_per_nm2": 0.55, "outermost_non-metals'_mean_Bader_charges_e": {"O": -1.21}, "search": "PET-MAD relaxed 192 structures, and DFT tried 4. In J/m² over the chosen one they had 0.01, 0.08, 0.04, 0.00 in r²SCAN+rVV10, roughly, and -0.03, -0.02, -0.00, 0.00 on PET-MAD."}, "top": {"outermost_cations_to_the_electrode's_first_plane_A": 2.8, "that_plane's_buckling_A": 0.24, "outermost_non-metals'_heights_beyond_those_cations_A": {"O": [0.65, 0.75, 0.77, 0.84, 0.87, 1.34]}, "contacts_from_the_film_to_the_electrode": [{"pair": "O–Ru", "per_nm2": 10.1, "shortest_and_mean_A": [2.0, 2.08]}, {"pair": "Zr–Ru", "per_nm2": 15.1, "shortest_and_mean_A": [2.74, 3.34]}, {"pair": "Hf–Ru", "per_nm2": 13.9, "shortest_and_mean_A": [2.94, 3.37]}], "the_film_is_reconstructed_here": "Its atoms under the outermost cations lie up to 0.5 Å from the bulk's sites.", "Bader_charge_of_the_electrode's_nearer_half_e_per_nm2": 0.09, "outermost_non-metals'_mean_Bader_charges_e": {"O": -1.18}, "search": "PET-MAD relaxed 192 structures, and DFT tried 4. In J/m² over the chosen one they had 0.02, 0.00, 0.02, 0.01 in r²SCAN+rVV10, roughly, and -0.03, 0.00, 0.01, 0.04 on PET-MAD."}}, "r²SCAN+rVV10_structure": {"formula": "O96Zr24Hf24Ru78", "cell_A": [[5.247, 5.035, 0.0], [-5.242, 10.07, 0.0], [-4.585, -0.737, 33.919]], "only_these_atoms_are_printed": "those from 0.7 Å inside the outermost cations' planes to 3.7 Å outside", "atoms_x_y_z_A": "Ru -2.84 11.58 -2.90; Ru 1.55 11.32 -2.87; Ru -0.84 10.10 -2.87; Ru 1.14 8.51 -2.86; Ru -0.01 0.49 -2.86; Ru 3.20 6.95 -2.84; Ru -0.47 12.85 -2.83; Ru 0.39 3.15 -2.81; Ru -1.26 7.37 -2.78; Ru 0.77 5.86 -2.77; Ru -3.22 8.97 -2.77; Ru -1.65 4.71 -2.76; Ru 2.82 4.36 -2.76; O -3.78 10.53 -1.30; O -1.45 13.63 -0.98; O 1.09 11.49 -0.91; O 1.00 8.37 -0.87; O 0.39 2.92 -0.77; O -1.86 4.64 -0.69; Zr -2.89 12.30 -0.21; Zr 2.78 7.70 -0.04; Zr -2.51 7.19 0.02; Hf -0.04 14.85 0.04; Hf 0.08 4.79 0.05; Hf 0.24 9.93 0.14; Hf -0.29 12.33 17.37; Zr -2.92 10.23 17.56; Hf -0.10 7.52 17.70; Hf -0.26 2.29 17.72; Zr 2.52 5.23 17.77; Zr 2.48 9.61 17.84; O 2.73 7.43 18.31; O 4.56 5.48 18.41; O 1.65 1.86 18.43; O -1.21 10.94 18.50; O 0.64 9.19 18.53; O 0.51 13.10 19.00; Ru 0.18 6.20 20.31; Ru -0.23 3.61 20.39; Ru 2.62 7.39 20.41; Ru 1.77 1.99 20.45; Ru 4.60 5.78 20.45; Ru -1.43 10.49 20.47; Ru 2.16 4.64 20.47; Ru -2.19 5.13 20.47; Ru -1.77 7.78 20.47; Ru -3.83 9.25 20.48; Ru 0.61 8.98 20.51; Ru 1.03 11.70 20.53; Ru -1.01 13.23 20.55"}}, "run_times": ["r²SCAN+rVV10 relaxation of the film's bulk crystal in VASP, 2 runs (12 atoms): 623 to 974 s each on 32 vCPUs (AMD EPYC).", "r²SCAN+rVV10, PBEsol, LDA, RPBE, TASK band edges of the film's bulk crystal in VASP, 2 runs (12 atoms): 110 to 172 s each on 32 vCPUs (AMD EPYC).", "HSE06 band edges of the film's bulk crystal in VASP, 2 runs (12 atoms): 2,856 to 3,103 s each on 32 vCPUs (AMD EPYC).", "r²SCAN+rVV10 Berry phases and PBEsol optical permittivity of the film's bulk crystal in VASP (12 atoms): 1,084 s on 32 vCPUs (AMD EPYC).", "r²SCAN+rVV10 relaxation of an electrode's bulk crystal in VASP (2 atoms): 217 s on 16 vCPUs (AMD EPYC).", "search for an interface's structure with the learned potential PET-MAD, 4 runs (150 atoms): 786 to 1,069 s each on 32 vCPUs (AMD EPYC, Intel Xeon).", "first relaxation of a capacitor with the learned potential PET-MAD, 16 runs (186 to 222 atoms): 14 to 56 s each on 8 vCPUs (AMD EPYC, Intel Xeon).", "r²SCAN+rVV10 relaxation of a capacitor in VASP, with steps from PET-MAD, 17 runs (186 to 222 atoms): 3,623 to 19,685 s each on 32 vCPUs (AMD EPYC, Intel Xeon).", "r²SCAN+rVV10 single point of a capacitor in VASP, with Bader charges by critic2, 2 runs (222 atoms): 2,501 to 3,597 s each on 32 vCPUs (AMD EPYC).", "PBEsol, LDA, RPBE single points of a capacitor in VASP, 2 runs (222 atoms): 5,125 to 5,647 s each on 32 vCPUs (AMD EPYC).", "PBEsol single point of a capacitor in VASP, 2 runs (222 atoms): 1,985 to 3,079 s each on 32 vCPUs (AMD EPYC, Intel Xeon).", "r²SCAN+rVV10 single point of a capacitor with spin in VASP, 2 runs (222 atoms): 10,751 to 11,324 s each on 32 vCPUs (AMD EPYC).", "TASK single point of a capacitor in VASP, 2 runs (222 atoms): 3,440 to 5,675 s each on 32 vCPUs (AMD EPYC, Intel Xeon).", "r²SCAN+rVV10 band edges and Berry phase of a crystal that repeats the film's middle in VASP, 2 runs (12 atoms): 104 to 110 s each on 32 vCPUs (AMD EPYC)."]}